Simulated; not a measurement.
{"material": "amorphous Si₅₇Ta₄₃ oxynitride with 11% N", "family": "silicate, aluminate and oxynitride glasses", "design": {"Al": 0, "Mg": 0, "Sr": 0, "La": 0, "Y": 0, "Sc": 0, "Ta": 43, "Ti": 0, "nitrogen": 11}, "nominal_atomic_percent": {"Si": 18.39, "Ta": 13.87, "O": 60.29, "N": 7.45}, "method": "One small cell of this glass, which a learned potential quenched from the melt. r²SCAN in the DFT code relaxed the atoms without spin, in a cell whose volume the potential had set, and HSE06 was run on the result. A gap lies between a cell's highest filled and lowest empty levels at Γ, so tail and defect states count. The formation energy is from the elements' crystals and O₂ and N₂ molecules, with no correction. The quench is many orders of magnitude faster than any real melt's, and the glass has no hydrogen or pores, so a deposited film may be denser or lighter. This composition may crystallise, unmix or lose nitrogen when it is really melted.", "check_against_measurements": "None of these values has been checked against measurements.", "atoms_in_the_cell": {"N": 6, "O": 46, "Si": 15, "Ta": 10}, "shows_crystalline_order": false, "formation_energy_ev_per_atom": -2.643, "r2scan_gap_ev": 2.243, "hse06_gap_ev": 3.18, "relaxation": {"converged": true, "steps": 18, "energy_change_ev": -0.404, "largest_force_left_ev_per_angstrom": 0.026}, "structure_from_the_learned_potential": {"cubic_cell_side_angstrom": 10.597, "positions_angstrom": {"N": [[7.503, 5.901, 8.444], [0.829, 2.3, 7.354], [5.865, 1.995, 1.213], [8.379, 8.537, 8.345], [4.673, 5.04, 7.672], [6.86, 4.78, 5.957]], "O": [[9.392, 5.539, 6.439], [4.891, 9.558, 5.53], [2.545, 10.404, 6.694], [5.541, 2.529, 6.596], [9.915, 0.365, 8.308], [2.789, 6.478, 2.918], [7.423, 4.448, 0.209], [9.673, 2.851, 9.374], [3.679, 0.353, 0.916], [9.163, 9.121, 3.909], [2.605, 5.89, 5.598], [1.55, 2.398, 10.023], [8.574, 3.643, 4.608], [6.524, 8.802, 2.777], [0.807, 2.558, 2.119], [7.727, 0.816, 9.737], [3.441, 2.43, 2.447], [0.471, 6.102, 4.138], [1.781, 1.604, 4.392], [8.428, 6.353, 4.128], [3.552, 9.721, 9.249], [5.934, 2.986, 9.104], [10.397, 8.474, 10.029], [9.891, 8.093, 6.192], [4.859, 0.415, 3.212], [6.235, 7.359, 6.77], [3.074, 8.409, 1.023], [9.476, 7.054, 1.654], [1.24, 6.618, 0.707], [5.455, 9.037, 0.357], [7.0, 1.13, 4.683], [8.766, 2.446, 1.172], [8.066, 9.322, 0.729], [3.482, 2.488, 8.114], [9.433, 6.139, 9.909], [0.849, 6.664, 7.889], [10.189, 0.097, 5.667], [7.024, 6.972, 0.535], [0.967, 8.308, 2.748], [2.013, 4.509, 8.52], [8.576, 2.26, 7.013], [2.094, 4.078, 3.872], [10.323, 0.295, 0.345], [5.899, 9.668, 7.921], [3.481, 7.649, 7.59], [7.627, 9.463, 5.924]], "Si": [[7.699, 5.854, 10.109], [2.018, 5.648, 4.098], [4.513, 1.35, 1.891], [3.926, 9.536, 0.222], [2.058, 7.497, 1.852], [8.356, 5.154, 5.222], [9.828, 1.966, 8.03], [2.032, 2.666, 3.142], [1.97, 2.892, 8.56], [7.041, 8.685, 7.325], [10.353, 7.123, 0.275], [6.27, 5.745, 7.273], [6.758, 8.49, 1.137], [4.901, 3.303, 7.913], [9.235, 9.382, 5.511]], "Ta": [[1.228, 0.924, 6.022], [7.271, 2.719, 5.759], [6.09, 10.077, 4.213], [10.49, 2.101, 0.498], [8.991, 9.928, 9.732], [2.717, 5.921, 7.451], [9.89, 7.423, 3.419], [7.12, 2.489, 0.004], [9.56, 6.851, 7.798], [4.065, 9.4, 7.43]]}}, "structure_relaxed_by_dft": {"cubic_cell_side_angstrom": 10.597, "positions_angstrom": {"N": [[7.513, 5.925, 8.481], [0.816, 2.271, 7.358], [5.922, 1.991, 1.263], [8.27, 8.547, 8.353], [4.674, 5.057, 7.7], [6.911, 4.781, 6.005]], "O": [[9.386, 5.681, 6.517], [4.867, 9.585, 5.504], [2.492, 10.418, 6.707], [5.619, 2.595, 6.629], [9.892, 0.315, 8.22], [2.792, 6.534, 2.938], [7.412, 4.438, 0.262], [9.641, 2.757, 9.396], [3.673, 0.427, 0.828], [9.21, 9.102, 3.972], [2.593, 5.755, 5.585], [1.551, 2.396, 10.007], [8.675, 3.695, 4.706], [6.554, 8.777, 2.804], [0.87, 2.297, 2.148], [7.722, 0.78, 9.732], [3.508, 2.427, 2.504], [0.476, 6.169, 4.155], [1.888, 1.685, 4.503], [8.469, 6.385, 4.175], [3.557, 9.642, 9.25], [5.943, 2.971, 9.137], [10.34, 8.348, 9.847], [9.922, 8.219, 6.36], [4.831, 0.31, 3.116], [6.249, 7.343, 6.745], [3.073, 8.463, 1.055], [9.461, 7.086, 1.618], [1.243, 6.645, 0.717], [5.474, 9.089, 0.405], [6.945, 1.148, 4.618], [8.812, 2.377, 1.159], [8.088, 9.289, 0.722], [3.509, 2.455, 8.1], [9.438, 6.041, 9.95], [0.924, 6.678, 7.905], [10.125, 0.19, 5.582], [6.993, 6.97, 0.54], [0.936, 8.324, 2.712], [2.029, 4.472, 8.411], [8.532, 2.243, 7.042], [1.999, 4.126, 3.681], [10.339, 0.221, 0.27], [5.836, 9.688, 7.892], [3.54, 7.679, 7.431], [7.603, 9.478, 5.907]], "Si": [[7.681, 5.828, 10.145], [1.998, 5.661, 4.064], [4.529, 1.354, 1.856], [3.946, 9.556, 0.241], [2.058, 7.529, 1.856], [8.391, 5.206, 5.286], [9.79, 1.92, 8.043], [2.066, 2.627, 3.152], [1.996, 2.867, 8.551], [6.975, 8.699, 7.293], [10.352, 7.091, 0.242], [6.276, 5.745, 7.3], [6.776, 8.478, 1.158], [4.921, 3.322, 7.945], [9.23, 9.412, 5.56]], "Ta": [[1.177, 0.934, 6.036], [7.297, 2.741, 5.734], [6.067, 10.09, 4.185], [10.506, 2.01, 0.512], [8.923, 9.937, 9.701], [2.658, 5.949, 7.431], [9.885, 7.438, 3.381], [7.144, 2.509, 0.032], [9.515, 6.948, 7.908], [4.014, 9.436, 7.424]]}}, "run_times": ["a learned potential's quench at 7 K/ps in LAMMPS, 4 melts to a run, 4 runs (403 atoms): 3,214 to 3,828 s each on 4 vCPUs (AMD EPYC).", "a learned potential's quench of 6 small cells in LAMMPS (84 atoms): 272 s on 4 vCPUs (AMD EPYC).", "r²SCAN relaxation, 6 runs (77 to 84 atoms): 51 to 105 s each on 16 vCPUs (Intel Xeon).", "r²SCAN single point, 6 runs (77 to 84 atoms): 8 to 19 s each on 16 vCPUs (Intel Xeon).", "HSE06 single point, 6 runs (77 to 84 atoms): 23 to 43 s each on 16 vCPUs (Intel Xeon)."]}